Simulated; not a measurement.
{"formula": "YNi4Al", "space_group": "Cmmm", "property": "Bader charges", "method": {"name": "r²SCAN, with Bader's analysis of the density", "program": "our DFT code", "known_error": "In our tests on over 100 crystals, our DFT code's and VASP's mean charges of an element differed by 0.01 e in the median, and by about 0.3 e at most, in perchlorates, where our DFT code's match a calculation with all the electrons."}, "notes": ["A Bader charge is not an oxidation state: in a salt it's usually smaller, and in an alloy it also counts how the atoms share the space.", "Our own script averages the atoms' charges, and gives any maximum of the density on a bond between two like atoms of a non-metal or metalloid to those atoms.", "Electrons between the atoms, as in an electride, count as an atom's unless the density has a maximum there."], "structure": {"cell": {"a": 4.975, "b": 8.381, "c": 3.979}, "sites": [["Y", "2a", 0, 0, 0], ["Ni", "4f", 0.25, 0.25, 0.5], ["Ni", "4i", 0, 0.3313, 0], ["Al", "2c", 0.5, 0, 0.5]], "relaxed_in": "r²SCAN", "starting_structure": "a guess, made by putting other elements into another crystal's structure, and relaxing or resizing it with learned potentials"}, "values": {"mean_charges_e": {"Y": 1.71, "Ni": -0.86, "Al": 1.72}, "mean_basin_volumes_Å3": {"Y": 14.3, "Ni": 15.4, "Al": 7.2}}, "ground_state": {"method": "r²SCAN", "program": "our DFT code", "energy_above_hull_meV_per_atom": 0, "magnetic_order": "none"}, "run_times": {"this_property": ["Our DFT code, r²SCAN single point with Bader charges (6 atoms, 1,100 k-points): 27 s on 4 vCPUs (AMD EPYC)."]}}